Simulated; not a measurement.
{"formula": "Y10RuAg3", "space_group": "P6_3/mmc", "property": "orbital make-up of the electronic states", "method": {"name": "r²SCAN, with Löwdin's projections of the states", "program": "our DFT code", "known_error": "In our tests on 61 crystals, our DFT code and VASP agreed within 0.05 eV on a centre and 1 point on a share nine times in ten, but another choice of orbitals often changes a share by 10 to 60% of itself, and typically moves a centre by 0.1 eV, or by 0.3 for an early metal's d and 0.7 for a metal's p."}, "notes": ["Our DFT code projects the states on free atoms' orbitals, made orthogonal by Löwdin's method, and our own script averages over energy, so counts and shares are approximate.", "A shell's centre is the mean energy of the middle 80% of its filled states, over all its element's atoms, and its marks are the means around their 10% and 90% points. Its count includes its share of the bonds, so a formally empty shell has one too.", "Energies are from the Fermi level, and states are counted down to −12 eV, or −17 for Y 4d. A shell may have gaps between its marks, so its centre is a mean and needn't be a level. Weight in a distant band can pull a mark far out, and the centre too.", "Densities of states are of both spins, and are converged to about 5%, except beside narrow peaks and in dips. Those at the Fermi level are averaged over about 0.1 eV, so beside a steep edge they take in its tail.", "The rest of the states lies in shells that aren't named, such as most elements' outer s, or in no orbital, as between the atoms. Most metals' empty p shells aren't projected on, so their neighbours' counts and shares take in part of that weight.", "The d shell of Y is wide enough to take in part of the neighbours' states, so its weight in the filled states and at the Fermi level can be too high."], "caution": "The crystal's structure or ground state is in some doubt; see the notes after the results.", "structure": {"cell": {"a": 9.514, "c": 9.686}, "sites": [["Y", "2a", 0, 0, 0], ["Y", "6h", 0.5414, 0.0828, 0.25], ["Y", "12k", 0.2087, 0.4174, 0.0603], ["Ru", "2c", "1/3", "2/3", 0.25], ["Ag", "6h", 0.8842, 0.7684, 0.25]], "relaxed_in": "r²SCAN", "starting_structure": "a guess, made by putting other elements into another crystal's structure, and relaxing or resizing it with learned potentials"}, "values": {"filled_shells": {"Y 4d": {"electrons_per_atom": 2.1, "centre_eV": -1.25, "lower_mark_eV": -3.3, "upper_mark_eV": -0.2}, "Ru 4d": {"electrons_per_atom": 7.6, "centre_eV": -2.3, "lower_mark_eV": -2.7, "upper_mark_eV": -1.3}, "Ag 4d": {"electrons_per_atom": 9.7, "centre_eV": -4.99, "lower_mark_eV": -5.3, "upper_mark_eV": -4.7}}, "states_at_the_fermi_level_per_eV_per_atom": 0.87, "mean_states_per_eV_per_atom_in_ranges_from_the_fermi_level": {"−1.5 to 0 eV": 0.82, "−0.3 to 0 eV": 0.98, "0 to 0.3 eV": 0.76, "0 to 1.5 eV": 1.02}, "shares_at_the_fermi_level_percent": {"Y 4d": 77, "Ru 4d": 3, "Ag 4d": 1, "the rest": 19}, "states_at_the_fermi_level_per_eV_per_atom_of_its_element": {"Y 4d": 0.94, "Ru 4d": 0.32, "Ag 4d": 0.04}}, "ground_state": {"method": "r²SCAN", "program": "our DFT code", "energy_above_hull_meV_per_atom": 0, "magnetic_order": "ferromagnetic", "kind_of_order_is_decided_in_this_method": false}, "notes_on_the_results": {"notes": ["Within 1.5 eV of the Fermi level the density of states, per eV and atom and averaged over about 0.1 eV, is highest (1.32) at the upper end of that range. Within 1.5 eV of the Fermi level it is lowest (0.37) at −1.20 eV.", "The remaining notes are on the crystal's structure and ground state.", "The magnetic order is undecided, since the lowest states are too close to rank with confidence. DFT often gives a metal weak moments that the real one lacks, so this one's may not be real."]}, "run_times": {"this_property": ["Our DFT code, r²SCAN single point with density of states, 2 runs (28 atoms, 448-point k-mesh for the density of states, spin-polarised): 1.9 min (100 k-points) and 6.5 min (294 k-points) on 16 vCPUs."]}}